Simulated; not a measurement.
{"formula": "Mg2MoO4(SeO3)", "space_group": "P2_1", "property": "Raman spectrum", "method": {"name": "harmonic modes at Γ, from force constants, Born charges and Raman tensors by perturbation theory in r²SCAN, with Placzek's formula for a powder's areas at 532 nm and 300 K, off resonance", "program": "The DFT code, with our own scripts for the modes, their symmetries and their areas", "known_error": "In our tests on 40 insulators, half of 110 measured Raman lines were met within 1.4%, and nine in ten within 7%; the line of largest area was the one that is measured strongest in 8 of 10 crystals (whose spectra we took from memory), and no efficiency was set against a measured one."}, "notes": ["Strongest means of largest area. Widths aren't calculated, and a narrow line may stand taller.", "Only a few kinds of bond are examined in naming a mode's motion, so it may also stretch others.", "Stability away from Γ wasn't calculated.", "The remaining notes are on the crystal's structure and ground state.", "In a wide-gap oxide of Ti, V, Nb, Ta, Mo or W, the gap in r²SCAN is typically 0 to 15% below the measured edge of absorption, by our tests."], "caution": "Some of these results are doubtful; see the notes after them.", "values": {"lines_allowed_by_symmetry": 63, "strongest_line_cm-1": 963, "strongest_line_percent_of_area": 20, "strongest_line_efficiency_1e-9_per_cm_per_sr": 130, "total_efficiency_1e-9_per_cm_per_sr": 660, "lines": [{"frequency_cm-1": 73, "symmetry": "B", "area_percent_of_strongest": 3, "kinetic_energy_and_motion": "O 50%, Mo 48%"}, {"frequency_cm-1": 77, "symmetry": "A", "area_percent_of_strongest": 2, "kinetic_energy_and_motion": "O 45%, Mo 28%, Se 23%"}, {"frequency_cm-1": 87, "symmetry": "A", "area_percent_of_strongest": 7, "kinetic_energy_and_motion": "O 41%, Se 32%, Mo 18%"}, {"frequency_cm-1": 90, "symmetry": "B", "area_percent_of_strongest": 1, "kinetic_energy_and_motion": "O 42%, Se 30%, Mo 24%"}, {"frequency_cm-1": 104, "symmetry": "A", "area_percent_of_strongest": 7, "kinetic_energy_and_motion": "O 45%, Mo 31%, Se 17%"}, {"frequency_cm-1": 119, "symmetry": "A", "area_percent_of_strongest": 11, "kinetic_energy_and_motion": "O 49%, Mo 24%, Se 19%"}, {"frequency_cm-1": 124, "symmetry": "A", "area_percent_of_strongest": 3, "kinetic_energy_and_motion": "O 57%, Mg 20%"}, {"frequency_cm-1": 130, "symmetry": "B", "area_percent_of_strongest": "<1", "kinetic_energy_and_motion": "O 59%, Se 33%"}, {"frequency_cm-1": 132, "symmetry": "A", "area_percent_of_strongest": 5, "kinetic_energy_and_motion": "Se 47%, O 40%"}, {"frequency_cm-1": 137, "symmetry": "B", "area_percent_of_strongest": "<1", "kinetic_energy_and_motion": "O 54%, Se 19%, Mo 18%"}, {"frequency_cm-1": 155, "symmetry": "B", "area_percent_of_strongest": 7, "kinetic_energy_and_motion": "O 57%, Se 38%"}, {"frequency_cm-1": 171, "symmetry": "A", "area_percent_of_strongest": 7, "kinetic_energy_and_motion": "O 73%, Mo 15%"}, {"frequency_cm-1": 177, "symmetry": "B", "area_percent_of_strongest": "<1", "kinetic_energy_and_motion": "O 54%, Mg 21%"}, {"frequency_cm-1": 178, "symmetry": "A", "area_percent_of_strongest": 8, "kinetic_energy_and_motion": "O 80%"}, {"frequency_cm-1": 188, "symmetry": "B", "area_percent_of_strongest": 1, "kinetic_energy_and_motion": "O 75%"}, {"frequency_cm-1": 193, "symmetry": "B", "area_percent_of_strongest": 2, "kinetic_energy_and_motion": "O 73%, Mg 24%"}, {"frequency_cm-1": 201, "symmetry": "A", "area_percent_of_strongest": 2, "kinetic_energy_and_motion": "O 81%"}, {"frequency_cm-1": 215, "symmetry": "B", "area_percent_of_strongest": 1, "kinetic_energy_and_motion": "O 58%, Mg 28%"}, {"frequency_cm-1": 222, "symmetry": "A", "area_percent_of_strongest": 2, "kinetic_energy_and_motion": "O 49%, Mg 33%"}, {"frequency_cm-1": 231, "symmetry": "A", "area_percent_of_strongest": 2, "kinetic_energy_and_motion": "O 70%, Mg 23%"}, {"frequency_cm-1": 248, "symmetry": "B", "area_percent_of_strongest": 3, "kinetic_energy_and_motion": "Mg 57%, O 30%"}, {"frequency_cm-1": 266, "symmetry": "B", "area_percent_of_strongest": 2, "kinetic_energy_and_motion": "O 68%, Mg 25%"}, {"frequency_cm-1": 267, "symmetry": "A", "area_percent_of_strongest": 2, "kinetic_energy_and_motion": "Mg 76%, O 16%"}, {"frequency_cm-1": 291, "symmetry": "A", "area_percent_of_strongest": 4, "kinetic_energy_and_motion": "Mg 56%, O 38%"}, {"frequency_cm-1": 293, "symmetry": "B", "area_percent_of_strongest": 5, "kinetic_energy_and_motion": "Mg 49%, O 42%"}, {"frequency_cm-1": 304, "symmetry": "A", "area_percent_of_strongest": 3, "kinetic_energy_and_motion": "Mg 50%, O 40%"}, {"frequency_cm-1": 305, "symmetry": "B", "area_percent_of_strongest": "<1", "kinetic_energy_and_motion": "O 65%, Mg 29%"}, {"frequency_cm-1": 306, "symmetry": "B", "area_percent_of_strongest": 3, "kinetic_energy_and_motion": "O 52%, Mg 34%"}, {"frequency_cm-1": 324, "symmetry": "A", "area_percent_of_strongest": 7, "kinetic_energy_and_motion": "O 73%, Mg 16%"}, {"frequency_cm-1": 326, "symmetry": "B", "area_percent_of_strongest": 3, "kinetic_energy_and_motion": "O 50%, Mg 41%"}, {"frequency_cm-1": 336, "symmetry": "A", "area_percent_of_strongest": 12, "kinetic_energy_and_motion": "O 64%, Mg 30%"}, {"frequency_cm-1": 337, "symmetry": "A", "area_percent_of_strongest": 12, "kinetic_energy_and_motion": "O 65%, Mg 29%"}, {"frequency_cm-1": 344, "symmetry": "A", "area_percent_of_strongest": 2, "kinetic_energy_and_motion": "O 56%, Mg 32%"}, {"frequency_cm-1": 349, "symmetry": "B", "area_percent_of_strongest": 3, "kinetic_energy_and_motion": "O 63%, Mg 27%"}, {"frequency_cm-1": 359, "symmetry": "B", "area_percent_of_strongest": 6, "kinetic_energy_and_motion": "O 70%, Mg 26%"}, {"frequency_cm-1": 363, "symmetry": "B", "area_percent_of_strongest": 13, "kinetic_energy_and_motion": "O 65%, Mg 27%"}, {"frequency_cm-1": 364, "symmetry": "A", "area_percent_of_strongest": 9, "kinetic_energy_and_motion": "O 71%, Mg 15%"}, {"frequency_cm-1": 374, "symmetry": "A", "area_percent_of_strongest": 10, "kinetic_energy_and_motion": "O 55%, Mg 34%"}, {"frequency_cm-1": 378, "symmetry": "B", "area_percent_of_strongest": 14, "kinetic_energy_and_motion": "O 72%, Mg 22%"}, {"frequency_cm-1": 380, "symmetry": "A", "area_percent_of_strongest": 7, "kinetic_energy_and_motion": "O 57%, Mg 37%"}, {"frequency_cm-1": 397, "symmetry": "B", "area_percent_of_strongest": 2, "kinetic_energy_and_motion": "Mg 48%, O 48%"}, {"frequency_cm-1": 431, "symmetry": "A", "area_percent_of_strongest": 5, "kinetic_energy_and_motion": "O 68%, Mg 25%"}, {"frequency_cm-1": 433, "symmetry": "A", "area_percent_of_strongest": 5, "kinetic_energy_and_motion": "O 61%, Mg 34%"}, {"frequency_cm-1": 434, "symmetry": "B", "area_percent_of_strongest": 2, "kinetic_energy_and_motion": "O 69%, Mg 23%"}, {"frequency_cm-1": 457, "symmetry": "B", "area_percent_of_strongest": "<1", "kinetic_energy_and_motion": "O 58%, Mg 35%"}, {"frequency_cm-1": 498, "symmetry": "B", "area_percent_of_strongest": "<1", "kinetic_energy_and_motion": "O 87%"}, {"frequency_cm-1": 503, "symmetry": "A", "area_percent_of_strongest": 2, "kinetic_energy_and_motion": "O 92%"}, {"frequency_cm-1": 549, "symmetry": "A", "area_percent_of_strongest": 14, "kinetic_energy_and_motion": "O 77%"}, {"frequency_cm-1": 564, "symmetry": "B", "area_percent_of_strongest": 1, "kinetic_energy_and_motion": "O 73%"}, {"frequency_cm-1": 708, "symmetry": "A", "area_percent_of_strongest": 9, "kinetic_energy_and_motion": "O 84%, Se 15%; stretches Se–O"}, {"frequency_cm-1": 720, "symmetry": "B", "area_percent_of_strongest": 4, "kinetic_energy_and_motion": "O 83%; stretches Se–O"}, {"frequency_cm-1": 725, "symmetry": "A", "area_percent_of_strongest": 11, "kinetic_energy_and_motion": "O 84%; stretches Se–O"}, {"frequency_cm-1": 754, "symmetry": "B", "area_percent_of_strongest": 6, "kinetic_energy_and_motion": "O 83%; stretches Se–O"}, {"frequency_cm-1": 782, "symmetry": "B", "area_percent_of_strongest": 3, "kinetic_energy_and_motion": "O 85%"}, {"frequency_cm-1": 796, "symmetry": "A", "area_percent_of_strongest": 21, "kinetic_energy_and_motion": "O 82%, Mo 17%; stretches Mo–O"}, {"frequency_cm-1": 826, "symmetry": "A", "area_percent_of_strongest": 78, "kinetic_energy_and_motion": "O 91%; stretches Se–O"}, {"frequency_cm-1": 844, "symmetry": "A", "area_percent_of_strongest": 1, "kinetic_energy_and_motion": "O 81%, Mo 18%; stretches Mo–O"}, {"frequency_cm-1": 850, "symmetry": "B", "area_percent_of_strongest": 6, "kinetic_energy_and_motion": "O 88%; stretches Se–O"}, {"frequency_cm-1": 897, "symmetry": "B", "area_percent_of_strongest": 2, "kinetic_energy_and_motion": "O 82%, Mo 17%; stretches Mo–O"}, {"frequency_cm-1": 903, "symmetry": "A", "area_percent_of_strongest": 12, "kinetic_energy_and_motion": "O 84%, Mo 16%; stretches Mo–O"}, {"frequency_cm-1": 932, "symmetry": "B", "area_percent_of_strongest": 8, "kinetic_energy_and_motion": "O 82%, Mo 17%; stretches Mo–O"}, {"frequency_cm-1": 962, "symmetry": "B", "area_percent_of_strongest": 10, "kinetic_energy_and_motion": "O 96%; stretches Mo–O"}, {"frequency_cm-1": 963, "symmetry": "A", "area_percent_of_strongest": 100, "kinetic_energy_and_motion": "O 97%; stretches Mo–O"}], "optical_modes_by_where_symmetry_allows_them": {"Raman and infrared": "32A + 31B"}, "mean_electronic_permittivity": 3.06}, "structure": {"cell": {"a": 5.259, "b": 8.415, "c": 6.943, "beta": 97.98}, "sites": [["Mg", "2a", 0.0386, 0, 0.2677], ["Mg", "2a", 0.4356, 0.8242, 0.0109], ["Mo", "2a", 0.4168, 0.3283, 0.4861], ["Se", "2a", 0.0391, 0.1293, 0.8781], ["O", "2a", 0.1604, 0.6592, 0.949], ["O", "2a", 0.1888, 0.3107, 0.8736], ["O", "2a", 0.1999, 0.4781, 0.5301], ["O", "2a", 0.254, 0.1461, 0.4573], ["O", "2a", 0.2651, 0.0346, 0.0375], ["O", "2a", 0.3276, 0.8202, 0.3106], ["O", "2a", 0.4693, 0.8696, 0.7339]], "relaxed_in": "r²SCAN", "starting_structure": "a guess, made by putting other elements into another crystal's structure, and relaxing or resizing it with learned potentials"}, "ground_state": {"method": "r²SCAN", "program": "dft", "energy_above_hull_meV_per_atom": 5, "magnetic_order": "none"}, "notes_on_the_results": {"notes": ["The line at 826 cm⁻¹ is 78% as strong as the strongest, so the calculation's error could make them change places.", "In the vibration at 963 cm⁻¹, with the largest move of an atom taken as 0.1 Å, the first-order changes of length include +0.03 to +0.11 Å for Mo–O (1.75 to 1.81 Å long, and changing most at 1.75) and −0.10 to +0.01 Å for Mg–O (1.99 to 2.23 Å long, and changing most at 1.99).", "For the three strongest lines, the sites with at least 15% of the kinetic energy are: O7 (47%), O4 (24%) and O3 (20%) in the A line at 963 cm⁻¹; O5 (57%) and O1 (19%) in the A line at 826 cm⁻¹; O6 (73%) and Mo (17%) in the A line at 796 cm⁻¹. An element's sites are numbered in the structure's order.", "Polar modes are given at their transverse frequencies, with only the Raman area that is scattered within about 15 cm⁻¹ of those. Their longitudinal and oblique waves scatter at other frequencies, up to 985 cm⁻¹, and are left out of the lines, the total and the shares."]}, "run_times": {"this_property": ["r²SCAN DFPT Γ-point phonons, permittivity and Born charges with their ground state (22 atoms, 36 k-points, further k-points of its own for the field's response): 1.7 min on 16 vCPUs (Intel Xeon).", "r²SCAN DFPT Raman tensors and χ⁽²⁾ with their ground state (22 atoms, 18 k-points, 36-point k-mesh for the density and further k-points of its own for the field's response): 72 s on 16 vCPUs (AMD EPYC).", "Together these used 47 vCPU-minutes."]}}